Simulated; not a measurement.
{"series": "Wet etching by HO₂⁻, as an oxidant, with 3 further water molecules: SiF₃ bound to a bridging C", "what_changes": "the group that leaves", "about": "These values are gathered from the members' own records, and the series may have further members that aren't given here. A pair of members is compared in the methods that have both. The methods disagree on it if two put it in opposite orders, each by more than any stated margin, and it's otherwise too close to tell if one is within that margin. Signs are counted likewise. A percentage is null where the mean size is within the margin. Agreement between methods doesn't show that they're right.", "quantities": [{"quantity": "the free-energy barrier at 25 °C, in kJ/mol, as the largest rise from the separate reactants, their complex or an intermediate", "methods_and_checks": ["Each cluster is a free molecule, whose name gives the bond that breaks after a dash, or as atoms 1 and 2 of its SMILES, and one step's rate isn't a film's etch rate. The functionals' values are def2-TZVPD single points by PySCF 2.15.1, in SMD water unless another continuum is named, on B3LYP-D4's structures, which a learned potential proposed, and with B3LYP-D4's vibrations. Any CCSD(T) is Psi4 1.11's DLPNO, with MP2's correction to the basis limit and ωB97M-V's solvation. The separate reactants are the cluster alone, and the etchant with its waters, each at 1 mol/L but for water, which is pure. Every method's barrier is along the path whose top is the lowest found by ωB97M-V, though it may start from a minimum beside that path, and every method's highest free energy is on that same path, which needn't be the lowest by the other methods. These calculations missed their check against measurements. ωB97M-V's barriers are 13 kJ/mol (17%) off on average for molecules in water, and order 49 of 53 clearly different pairs rightly, but its differences are about as far off as the measured ones are large. Against films' etch rates it's 27 kJ/mol (30%) off for Si, Ge and their compounds, and 44 (54%) too low for metals' oxides. It orders only 24 of 35 clear pairs of films rightly, and wrongly makes nitride faster than silica in dilute HF, and Ge slower than Si in H₂O₂.", "In our oxidations by peroxides, ωB97M-V is on average 14 kJ/mol (about 12% of the barrier) above CCSD(T) at 100 highest saddles whose O–O is over 1.7 Å, by up to 49, but on average level with it at 292 shorter ones. So a barrier with a long O–O is probably too high, and its choice between two mechanisms with unlike O–O lengths is unreliable.", "The products' complex is the lowest oxidised form that was found, which may lie further steps beyond the last saddle."], "members": [{"member": "SiF₃–CH₃", "note": "Oxidation in several steps. Its record lists a doubt.", "ωB97M-V": 134.8, "PBE0-D3(BJ)": 108.9, "r²SCAN-D4": 63.6, "LC-ωPBE-D3(BJ)": 161.4, "CCSD(T)": 98.6, "ωB97M-V in C-PCM": 139.0}, {"member": "SiF₃–CH₂SiH₃", "note": "Oxidation in several steps.", "ωB97M-V": 131.5, "PBE0-D3(BJ)": 122.5, "r²SCAN-D4": 86.4, "LC-ωPBE-D3(BJ)": 153.2, "CCSD(T)": 129.5, "ωB97M-V in C-PCM": 129.2}], "agreement": {"margin": 4.0, "all methods": {"on_each_member's_sign": {"agree": 2, "disagree": 0}, "on_each_pair's_order": {"agree": 0, "disagree": 1}}, "PBE0-D3(BJ) against ωB97M-V": {"on_each_member's_sign": {"agree": 2, "disagree": 0}, "on_each_pair's_order": {"agree": 0, "disagree": 0, "too_close_to_tell": 1}, "mean_difference": -17.5, "mean_absolute_difference_as_percent_of_the_mean_size": 13.1, "mean_absolute_difference_in_changes_between_members_as_percent_of_their_mean_size": null}, "r²SCAN-D4 against ωB97M-V": {"on_each_member's_sign": {"agree": 2, "disagree": 0}, "on_each_pair's_order": {"agree": 0, "disagree": 0, "too_close_to_tell": 1}, "mean_difference": -58.2, "mean_absolute_difference_as_percent_of_the_mean_size": 43.7, "mean_absolute_difference_in_changes_between_members_as_percent_of_their_mean_size": null}, "LC-ωPBE-D3(BJ) against ωB97M-V": {"on_each_member's_sign": {"agree": 2, "disagree": 0}, "on_each_pair's_order": {"agree": 0, "disagree": 0, "too_close_to_tell": 1}, "mean_difference": 24.1, "mean_absolute_difference_as_percent_of_the_mean_size": 18.1, "mean_absolute_difference_in_changes_between_members_as_percent_of_their_mean_size": null}, "CCSD(T) against ωB97M-V": {"on_each_member's_sign": {"agree": 2, "disagree": 0}, "on_each_pair's_order": {"agree": 0, "disagree": 0, "too_close_to_tell": 1}, "mean_difference": -19.1, "mean_absolute_difference_as_percent_of_the_mean_size": 14.3, "mean_absolute_difference_in_changes_between_members_as_percent_of_their_mean_size": null}, "ωB97M-V in C-PCM against ωB97M-V": {"on_each_member's_sign": {"agree": 2, "disagree": 0}, "on_each_pair's_order": {"agree": 0, "disagree": 0, "too_close_to_tell": 1}, "mean_difference": 0.95, "mean_absolute_difference_as_percent_of_the_mean_size": 2.4, "mean_absolute_difference_in_changes_between_members_as_percent_of_their_mean_size": null}}}, {"quantity": "the path's highest free energy above the separate reactants at 25 °C, in kJ/mol", "methods_and_checks": ["Each cluster is a free molecule, whose name gives the bond that breaks after a dash, or as atoms 1 and 2 of its SMILES, and one step's rate isn't a film's etch rate. The functionals' values are def2-TZVPD single points by PySCF 2.15.1, in SMD water unless another continuum is named, on B3LYP-D4's structures, which a learned potential proposed, and with B3LYP-D4's vibrations. Any CCSD(T) is Psi4 1.11's DLPNO, with MP2's correction to the basis limit and ωB97M-V's solvation. The separate reactants are the cluster alone, and the etchant with its waters, each at 1 mol/L but for water, which is pure. Every method's barrier is along the path whose top is the lowest found by ωB97M-V, though it may start from a minimum beside that path, and every method's highest free energy is on that same path, which needn't be the lowest by the other methods. These calculations missed their check against measurements. ωB97M-V's barriers are 13 kJ/mol (17%) off on average for molecules in water, and order 49 of 53 clearly different pairs rightly, but its differences are about as far off as the measured ones are large. Against films' etch rates it's 27 kJ/mol (30%) off for Si, Ge and their compounds, and 44 (54%) too low for metals' oxides. It orders only 24 of 35 clear pairs of films rightly, and wrongly makes nitride faster than silica in dilute HF, and Ge slower than Si in H₂O₂.", "In our oxidations by peroxides, ωB97M-V is on average 14 kJ/mol (about 12% of the barrier) above CCSD(T) at 100 highest saddles whose O–O is over 1.7 Å, by up to 49, but on average level with it at 292 shorter ones. So a barrier with a long O–O is probably too high, and its choice between two mechanisms with unlike O–O lengths is unreliable.", "The products' complex is the lowest oxidised form that was found, which may lie further steps beyond the last saddle."], "members": [{"member": "SiF₃–CH₃", "ωB97M-V": 106.8, "PBE0-D3(BJ)": 86.2, "r²SCAN-D4": 38.4, "LC-ωPBE-D3(BJ)": 137.3, "CCSD(T)": 76.6, "ωB97M-V in C-PCM": 102.0}, {"member": "SiF₃–CH₂SiH₃", "ωB97M-V": 95.0, "PBE0-D3(BJ)": 91.0, "r²SCAN-D4": 52.4, "LC-ωPBE-D3(BJ)": 120.4, "CCSD(T)": 101.2, "ωB97M-V in C-PCM": 87.4}], "agreement": {"margin": 4.0, "all methods": {"on_each_member's_sign": {"agree": 2, "disagree": 0}, "on_each_pair's_order": {"agree": 0, "disagree": 1}}, "PBE0-D3(BJ) against ωB97M-V": {"on_each_member's_sign": {"agree": 2, "disagree": 0}, "on_each_pair's_order": {"agree": 0, "disagree": 1}, "mean_difference": -12.3, "mean_absolute_difference_as_percent_of_the_mean_size": 12.2, "mean_absolute_difference_in_changes_between_members_as_percent_of_their_mean_size": 140.7}, "r²SCAN-D4 against ωB97M-V": {"on_each_member's_sign": {"agree": 2, "disagree": 0}, "on_each_pair's_order": {"agree": 0, "disagree": 1}, "mean_difference": -55.5, "mean_absolute_difference_as_percent_of_the_mean_size": 55.0, "mean_absolute_difference_in_changes_between_members_as_percent_of_their_mean_size": 218.6}, "LC-ωPBE-D3(BJ) against ωB97M-V": {"on_each_member's_sign": {"agree": 2, "disagree": 0}, "on_each_pair's_order": {"agree": 1, "disagree": 0}, "mean_difference": 28.0, "mean_absolute_difference_as_percent_of_the_mean_size": 27.7, "mean_absolute_difference_in_changes_between_members_as_percent_of_their_mean_size": 43.2}, "CCSD(T) against ωB97M-V": {"on_each_member's_sign": {"agree": 2, "disagree": 0}, "on_each_pair's_order": {"agree": 0, "disagree": 1}, "mean_difference": -12.0, "mean_absolute_difference_as_percent_of_the_mean_size": 18.0, "mean_absolute_difference_in_changes_between_members_as_percent_of_their_mean_size": 308.5}, "ωB97M-V in C-PCM against ωB97M-V": {"on_each_member's_sign": {"agree": 2, "disagree": 0}, "on_each_pair's_order": {"agree": 1, "disagree": 0}, "mean_difference": -6.2, "mean_absolute_difference_as_percent_of_the_mean_size": 6.1, "mean_absolute_difference_in_changes_between_members_as_percent_of_their_mean_size": 23.7}}}]}